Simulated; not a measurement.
{"formula": "Y3Al4Sn2", "space_group": "C2/m", "property": "plasma frequency and Fermi velocity", "method": {"name": "r²SCAN", "program": "The DFT code and BoltzTraP2 26.3.1", "known_error": "In our tests on 28 metals, its plasma frequencies missed the measured ones by 13% in the median and were mostly too high, most of all in the magnets Fe and FeSn, at 1.7 and 2.6 times the measured."}, "notes": ["BoltzTraP2 interpolated the bands from 757 irreducible k-points. The sums over the Fermi surface are at 300 K, without spin–orbit coupling. The plasma frequency is Drude's, unscreened. All electrons are taken to have one mean free path λ, which isn't calculated. Correlations that make electrons heavier are left out."], "values": {"plasma_frequency_eV": 3.58, "rms_fermi_velocity_1e5_m_per_s": 5.74, "resistivity_times_mean_free_path_1e-16_ohm_m2": 24.0, "lowest_plasma_frequency_eV": 3.01, "highest_plasma_frequency_eV": 4.02, "resistivity_times_mean_free_path_along_best_axis_1e-16_ohm_m2": 20.3, "resistivity_times_mean_free_path_along_worst_axis_1e-16_ohm_m2": 31.7}, "structure": {"cell": {"a": 11.267, "b": 4.435, "c": 8.698, "beta": 105.63}, "sites": [["Y", "2a", 0, 0, 0], ["Y", "4i", 0.3357, 0, 0.3299], ["Al", "4i", 0.0435, 0, 0.3846], ["Al", "4i", 0.2659, 0, 0.9443], ["Sn", "4i", 0.3823, 0, 0.7196]], "relaxed_in": "r²SCAN", "starting_structure": "a guess, made by putting other elements into a known structure and scaling its cell"}, "ground_state": {"method": "r²SCAN", "program": "dft", "energy_above_hull_meV_per_atom": 83, "magnetic_order": "none"}, "notes_on_the_results": {"notes": ["The plasma frequency is 4.02 eV at 14° from [10−1], 3.63 along b and 3.01 at 2° from [101], with a root mean square of 3.58. On their own k-mesh, these sums have 0.34 states per eV and atom at the Fermi level.", "The resistivity times λ is 20.3 × 10⁻¹⁶ Ω m² at 13° from [10−1], 22.5 along b and 31.7 at 2° from [101], with a harmonic mean of 24.0."]}, "run_times": {"this_property": ["r²SCAN single point with band energies, 5 runs (9 atoms, 240 k-points): from 9 s (bands at 121 k-points) to 19 s (bands at 757 k-points) on 16 vCPUs (AMD EPYC), summing to 70 s.", "BoltzTraP2, band interpolation and Boltzmann transport, 3 runs (9 atoms, 4 bands): from 4 s (121 irreducible k-points) to 7 s (757 irreducible k-points) on 4 vCPUs (AMD EPYC), summing to 16 s.", "Together these used 20 vCPU-minutes."]}}